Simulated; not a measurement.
{"formula": "Ge(SO4)2·2H2O", "space_group": "P2_1/c", "property": "effective masses", "method": {"name": "r²SCAN+rVV10 without spin–orbit coupling or phonons, as the bare bands' conductivity masses, averaged over each edge's carriers at 300 K", "program": "The DFT code and BoltzTraP2 26.3.1", "known_error": "We have no test on bands as narrow as its holes', whose masses depend strongly on the functional, and whose real carriers often hop as small polarons, while in our tests the electrons' masses of 12 semiconductors were 8% off HSE06's."}, "notes": ["The layers lie in the bc plane.", "A carrier's mass is the harmonic mean over directions.", "The distance to the next band is the least at one k-point, among the states within 0.1 eV of the edge.", "Coordinates of k are in the reciprocal axes of the conventional cell.", "The remaining notes are on the crystal's structure and ground state.", "The gap in r²SCAN+rVV10 is typically 20 to 30% too narrow, by our tests."], "structure": {"cell": {"a": 6.815, "b": 5.389, "c": 9.255, "beta": 107.67}, "sites": [["Ge", "2a", 0, 0, 0], ["H", "4e", 0.2433, 0.162, 0.4644], ["H", "4e", 0.3673, 0.1426, 0.0943], ["S", "4e", 0.2466, 0.7323, 0.2951], ["O", "4e", 0.0553, 0.646, 0.3317], ["O", "4e", 0.1668, 0.7424, 0.6221], ["O", "4e", 0.2279, 0.214, 0.0412], ["O", "4e", 0.3169, 0.5309, 0.8639], ["O", "4e", 0.4023, 0.5409, 0.3289]], "relaxed_in": "r²SCAN+rVV10", "starting_structure": "a guess, made by putting other elements into another crystal's structure, and relaxing or resizing it with learned potentials"}, "values": {"electron_mass_mₑ": 0.87, "electron_masses_by_direction_mₑ": {"at 4° from the normal to the ab plane": 0.69, "at 4° from a": 0.9, "along b": 1.1}, "electron_mass_within_layers_mₑ": 0.86, "electron_density_of_states_mass_mₑ": 0.85, "effective_density_of_conduction_states_at_300_K_per_cm3": 2e+19, "conduction_bottom_at": "Γ", "distance_to_the_next_conduction_band_eV": 0.77, "hole_mass_mₑ": 7.5, "hole_masses_by_direction_mₑ": {"along b": 4.4, "normal to the ab plane": 7.9, "along a": 22}, "hole_mass_within_layers_mₑ": 5.8, "hole_density_of_states_mass_mₑ": 7.3, "effective_density_of_valence_states_at_300_K_per_cm3": 5e+20, "valence_top_at": "zone-boundary point k = (0.5, 0, 0)", "distance_to_the_next_valence_band_eV": 0.0}, "ground_state": {"method": "r²SCAN+rVV10", "program": "dft", "energy_above_hull_meV_per_atom": 0, "magnetic_order": "none"}, "run_times": {"this_property": ["r²SCAN+rVV10 single point with band energies, 5 runs (34 atoms, 36 k-points): from 8 s (bands at 53 k-points) to 33 s (bands at 198 k-points) on 16 vCPUs, summing to 1.7 min.", "BoltzTraP2, band interpolation and Boltzmann transport (34 atoms, 8 bands, 384 irreducible k-points): 9 s on 4 vCPUs (AMD EPYC).", "Together these used 28 vCPU-minutes."]}}